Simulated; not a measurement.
{"material": "P2₁ HfZrO₄(001) [ferroelectric hafnia (100)] on Ibam Ba₂ZnBi₂(010)", "family": "junctions of semiconductors and insulators", "design": {"substrate": "Ba2ZnBi2", "film": "HfZrO4 P2_1", "fit": 1}, "method": "One abrupt interface between two stoichiometric slabs in vacuum, at 0 K, with the film strained to the substrate. Indices are on the axes of each space group's standard setting. Each crystal was relaxed beforehand in r²SCAN+rVV10 in VASP. The learned potential PET-MAD ranked its faces and endings, and with D3 chose the arrangement, and but for magnetic metals and some other magnets set the film's thinning and inner displacements and each slab's far face, which DFT holds as they are. r²SCAN+rVV10 in our DFT code (PAW, 480 eV, dipole correction) relaxed up to 6 Å on each side of the interface, and the same atoms of each slab alone, for up to three pairs of endings. The values are those of the pair with the highest work of separation less the cost of its two cuts, which is the potential's less what the bare slabs gain in DFT. Band edges are those of the unstrained bulk crystals in HSE06, plus any spin–orbit shift from r²SCAN in VASP, lined up by the atoms' potentials in each slab's middle, and followed to the interface along any field there.", "check_against_measurements": {"summary": "The valence offsets were compared with published measurements on 103 pairs, whatever face was measured, and the conduction offsets on 40, many of them derived from measured gaps. They were 0.91 and 0.93 eV off (root mean square). Half of the valence offsets were within 0.38 eV, but 19 missed by over 1 eV, and the worst by 3.9 eV. Sorted afterwards, those with a face that is said to be made neutral by a partly filled plane, or with a warning of a field, did no better than predicting no change, and those with a gap of over 6 eV were about 1.2 eV off. The work and the dipole are unchecked. About a fifth of the library was added after this comparison: most of its magnets, ordered alloys and semimetals, every crystal of over 24 atoms, and those with Pr, Nd or a noble gas.", "properties": {"valence offset": {"bar": "missed, with a mean error in a change of 0.92 eV, against a bar of 0.35 and 1.76 for predicting no change", "least_change_taken_as_resolved": "0.95 eV"}, "conduction offset": {"bar": "missed, with a mean error in a change of 0.70 eV, against a bar of 0.35 and 1.42 for predicting no change", "least_change_taken_as_resolved": "0.95 eV"}}}, "warnings": ["Spin–orbit coupling may close or invert Ba₂ZnBi₂'s gap, which these edges don't allow for, so they may be out by a few tenths of an eV.", "HfZrO₄ is a small ordered cell, which stands for a crystal whose mixed atoms are usually disordered. Its gap and band edges may differ from a random one's by a few tenths of an eV.", "Nothing tests whether the two crystals would react, or whether this interface could be grown. Other faces, endings or oxygen contents can give very different values."], "caution": "Some of these results are doubtful; see the notes after them.", "substrate": {"formula": "Ba2ZnBi2", "space_group": "Ibam", "lattice_lengths_A": [7.304, 14.387, 7.094], "face": "(010)", "cells_in_the_ending": 1, "outer_planes_before_relaxing": "Ba₂, Bi₂ at 0.3 Å, Zn₂ at 1.9 Å", "hse06_gap_eV": 0.03, "r2scan_rvv10_gap_without_spin_orbit_coupling_eV": 0.37, "spin_orbit_coupling_included": true, "bare_ionisation_energy_eV": 2.59, "bare_electron_affinity_eV": 2.56}, "film": {"formula": "HfZrO4", "space_group": "P2_1", "lattice_lengths_A": [5.039, 5.06, 5.247], "face": "(001)", "cells_in_the_ending": 1, "outer_planes_before_relaxing": "O, O at 0.5 Å, Hf at 1.0 Å, Hf at 1.4 Å", "note": "The lattice lengths are the unstrained crystal's, and the bare levels the strained film's.", "hse06_gap_eV": 5.72, "r2scan_rvv10_gap_without_spin_orbit_coupling_eV": 4.6, "spin_orbit_coupling_included": true, "bare_ionisation_energy_eV": 8.82, "bare_electron_affinity_eV": 3.1}, "fit": "2 cells of HfZrO₄(001) on 1 of Ba₂ZnBi₂(010), with [1-10] along [001], in 51.8 Å² and 136 atoms; the film is strained by +2.3% and −0.7% in the plane and −0.3% along its normal", "values": {"valence_offset_eV": -4.94, "conduction_offset_eV": 0.75, "work_of_separation_J_per_m2": 0.85, "shortest_distance_across_A": 2.76, "interface_dipole_eV": 1.29, "alignment": "straddling (type I), with the lower conduction edge in Ba₂ZnBi₂ and the higher valence edge in Ba₂ZnBi₂"}, "standard_errors": {}, "definitions": {"valence_offset_eV": "The film's valence edge less the substrate's.", "conduction_offset_eV": "The film's conduction edge less the substrate's.", "work_of_separation_J_per_m2": "The energy to part the interface into two relaxed slabs, with the film still strained.", "shortest_distance_across_A": "The shortest distance between an atom of the substrate and one of the film.", "interface_dipole_eV": "How far joining raises the film's levels against the substrate's, from where a common vacuum level puts them."}, "search": ["the learned potential PET-MAD, with D3's dispersion, relaxed 32 placings of 2 pairs of endings, and has a work of separation of 0.96 J/m² for this one", "Ba₂ZnBi₂ ends, before relaxing and in one cell of its face, in Ba₂, Bi₂ at 0.3 Å, Zn₂ at 1.9 Å", "HfZrO₄ ends, before relaxing and in one cell of its face, in O, O at 0.5 Å, Hf at 1.0 Å, Hf at 1.4 Å", "HfZrO₄'s indices are on its ordered cell's axes, and its (001) is the (100) face of its parent ferroelectric hafnia", "HfZrO₄ is chiral, and the search may have laid it in either hand"], "other_endings": ["in the same DFT with HfZrO₄ ending in O, O at 0.5 Å, Zr at 1.1 Å, Zr at 1.4 Å, which ranks 0.30 J/m² behind: valence offset −5.15 eV, conduction offset +0.54 eV, dipole +0.67 eV and work of separation 0.89 J/m² (its joined cell's furthest atom, of O, moved 0.92 Å)"], "bonding": "shortest distance across 2.76 Å (O–Ba, the film's atom first); contacts within 1.17 times their covalent radii and 0.7 Å of both atoms' shortest: O–Ba 7.7 per nm² at 2.76–2.85 Å, Hf–Bi 3.9 per nm² at 3.21–3.22 Å", "structure": {"cell_A": [[7.094, 0.0, 0.0], [0.0, 7.304, 0.0], [0.0, 0.0, 61.44]], "symbols": "Ba Ba Bi Bi Zn Zn Bi Bi Ba Ba Ba Ba Bi Bi Zn Zn Bi Bi Ba Ba Ba Ba Bi Bi Zn Zn Bi Bi Ba Ba Ba Ba Bi Bi Zn Zn Bi Bi Ba Ba O O Zr Zr O O O O Hf Hf O O O O Zr Zr O O O O Hf Hf O O O O Zr Zr O O O O Hf Hf O O O O Zr Zr O O O O Hf Hf O O O O Zr Zr O O O O Hf Hf O O O O Zr Zr O O O O Hf Hf O O O O Zr Zr O O O O Hf Hf O O O O Zr Zr O O O O Hf Hf O O", "substrate_atoms": 40, "positions_from_the_learned_potential_A": [[3.54, 5.75, 6.64], [0.0, 1.57, 6.65], [7.09, 5.17, 6.9], [3.55, 2.15, 6.9], [5.32, 3.66, 8.56], [1.77, 3.66, 8.56], [0.0, 2.12, 10.15], [3.55, 5.18, 10.15], [3.55, 1.51, 10.51], [0.0, 5.79, 10.51], [7.09, 2.14, 13.81], [3.55, 5.16, 13.81], [3.55, 1.53, 14.13], [0.0, 5.78, 14.13], [1.77, 0.0, 15.75], [5.32, 0.0, 15.75], [3.55, 5.78, 17.38], [7.09, 1.53, 17.38], [0.0, 5.16, 17.7], [3.55, 2.14, 17.7], [3.55, 5.79, 21.0], [7.09, 1.51, 21.0], [0.0, 5.18, 21.32], [3.55, 2.12, 21.32], [5.32, 3.65, 22.95], [1.77, 3.65, 22.95], [7.09, 2.12, 24.57], [3.55, 5.18, 24.57], [3.55, 1.51, 24.9], [0.0, 5.79, 24.9], [7.08, 2.13, 28.23], [3.55, 5.15, 28.22], [3.54, 1.49, 28.51], [7.09, 5.79, 28.52], [1.77, 7.28, 30.18], [5.31, 7.29, 30.17], [3.55, 5.79, 31.72], [7.09, 1.47, 31.74], [7.07, 5.15, 32.11], [3.52, 2.11, 32.11], [0.14, 0.07, 54.8], [0.18, 3.58, 54.66], [5.42, 3.66, 53.81], [1.94, 3.67, 53.72], [5.78, 5.45, 53.0], [5.46, 1.89, 52.76], [3.73, 3.75, 52.2], [0.44, 3.56, 51.92], [0.13, 5.55, 51.3], [0.06, 1.79, 51.0], [5.53, 4.96, 50.39], [1.74, 5.37, 50.01], [7.07, 7.2, 49.67], [0.22, 3.03, 49.23], [5.36, 3.63, 48.66], [1.91, 3.76, 48.35], [6.01, 5.38, 47.8], [5.53, 1.98, 47.3], [3.76, 3.81, 47.09], [0.67, 3.54, 46.6], [0.14, 5.57, 46.07], [0.04, 1.79, 45.74], [5.55, 4.88, 45.19], [1.73, 5.37, 44.7], [7.05, 7.2, 44.5], [0.22, 3.03, 44.0], [5.35, 3.63, 43.43], [1.91, 3.76, 43.12], [6.01, 5.38, 42.57], [5.53, 1.98, 42.06], [3.76, 3.81, 41.86], [0.67, 3.54, 41.36], [0.14, 5.57, 40.83], [0.03, 1.79, 40.51], [5.55, 4.88, 39.95], [1.74, 5.37, 39.48], [7.07, 7.23, 39.13], [0.2, 3.09, 38.76], [5.4, 3.64, 38.19], [1.88, 3.8, 37.88], [5.82, 5.43, 37.3], [5.28, 1.97, 36.95], [3.53, 3.9, 36.27], [0.3, 3.53, 36.1], [0.02, 5.51, 35.62], [7.04, 1.87, 35.06], [5.48, 5.35, 34.46], [1.57, 5.49, 34.31], [3.69, 3.72, 54.8], [3.73, 7.23, 54.66], [1.87, 0.01, 53.81], [5.49, 0.02, 53.72], [2.23, 1.8, 53.0], [1.91, 5.54, 52.76], [0.18, 0.1, 52.2], [3.98, 7.21, 51.92], [3.68, 1.9, 51.3], [3.61, 5.44, 51.0], [1.99, 1.3, 50.39], [5.29, 1.71, 50.01], [3.52, 3.55, 49.67], [3.77, 6.69, 49.23], [1.81, 7.28, 48.66], [5.46, 0.11, 48.35], [2.47, 1.73, 47.8], [1.98, 5.63, 47.3], [0.21, 0.16, 47.09], [4.22, 7.19, 46.6], [3.69, 1.92, 46.07], [3.58, 5.44, 45.74], [2.0, 1.23, 45.19], [5.28, 1.72, 44.7], [3.51, 3.55, 44.5], [3.77, 6.69, 44.0], [1.81, 7.28, 43.43], [5.45, 0.1, 43.12], [2.47, 1.73, 42.57], [1.98, 5.63, 42.06], [0.21, 0.16, 41.86], [4.21, 7.19, 41.36], [3.69, 1.92, 40.83], [3.58, 5.44, 40.51], [2.0, 1.23, 39.95], [5.29, 1.72, 39.48], [3.51, 3.57, 39.13], [3.75, 6.74, 38.75], [1.86, 7.3, 38.2], [5.43, 0.14, 37.88], [2.27, 1.78, 37.29], [1.73, 5.64, 36.94], [7.05, 0.22, 36.2], [3.87, 7.2, 36.04], [3.57, 1.9, 35.62], [3.49, 5.54, 35.06], [1.95, 1.89, 34.45], [5.13, 2.09, 34.32]], "relaxed_positions_A": [[3.54, 5.75, 6.64], [0.0, 1.57, 6.65], [7.09, 5.17, 6.9], [3.55, 2.15, 6.9], [5.32, 3.66, 8.56], [1.77, 3.66, 8.56], [0.0, 2.12, 10.15], [3.55, 5.18, 10.15], [3.55, 1.51, 10.51], [0.0, 5.79, 10.51], [7.09, 2.14, 13.81], [3.55, 5.16, 13.81], [3.55, 1.53, 14.13], [0.0, 5.78, 14.13], [1.77, 0.0, 15.75], [5.32, 0.0, 15.75], [3.55, 5.78, 17.38], [7.09, 1.53, 17.38], [0.0, 5.16, 17.7], [3.55, 2.14, 17.7], [3.55, 5.79, 21.0], [7.09, 1.51, 21.0], [0.0, 5.18, 21.32], [3.55, 2.12, 21.32], [5.32, 3.65, 22.95], [1.77, 3.65, 22.95], [7.09, 2.12, 24.57], [3.55, 5.18, 24.57], [3.55, 1.51, 24.9], [0.0, 5.79, 24.9], [7.1, 2.11, 28.21], [3.56, 5.17, 28.21], [3.56, 1.5, 28.52], [7.11, 5.78, 28.52], [1.78, 7.29, 30.17], [5.33, 7.29, 30.15], [3.57, 5.79, 31.75], [7.11, 1.47, 31.77], [7.09, 5.16, 32.07], [3.55, 2.12, 32.06], [0.12, 0.09, 54.77], [0.15, 3.61, 54.63], [5.39, 3.69, 53.79], [1.92, 3.7, 53.69], [5.76, 5.48, 52.98], [5.43, 1.92, 52.73], [3.71, 3.78, 52.17], [0.41, 3.59, 51.9], [0.11, 5.58, 51.27], [0.04, 1.82, 50.98], [5.51, 4.99, 50.36], [1.72, 5.39, 49.99], [7.05, 7.23, 49.65], [0.2, 3.06, 49.21], [5.33, 3.66, 48.64], [1.88, 3.79, 48.32], [5.99, 5.41, 47.78], [5.51, 2.01, 47.27], [3.73, 3.84, 47.06], [0.64, 3.57, 46.57], [0.12, 5.6, 46.04], [0.01, 1.82, 45.71], [5.52, 4.91, 45.16], [1.7, 5.4, 44.67], [7.03, 7.23, 44.48], [0.2, 3.06, 43.98], [5.33, 3.66, 43.41], [1.88, 3.79, 43.09], [5.99, 5.41, 42.55], [5.51, 2.01, 42.04], [3.73, 3.84, 41.83], [0.64, 3.57, 41.34], [0.12, 5.6, 40.81], [0.01, 1.82, 40.48], [5.52, 4.91, 39.93], [1.72, 5.4, 39.5], [7.03, 7.25, 39.12], [0.18, 3.1, 38.75], [5.37, 3.65, 38.14], [1.85, 3.78, 37.82], [5.82, 5.43, 37.28], [5.22, 1.96, 36.98], [3.52, 3.91, 36.24], [0.29, 3.51, 36.08], [0.04, 5.51, 35.58], [7.07, 1.87, 34.96], [5.52, 5.32, 34.44], [1.59, 5.47, 34.32], [3.66, 3.75, 54.77], [3.7, 7.26, 54.63], [1.84, 0.04, 53.79], [5.47, 0.05, 53.69], [2.21, 1.83, 52.98], [1.89, 5.57, 52.73], [0.16, 0.13, 52.17], [3.96, 7.24, 51.9], [3.65, 1.93, 51.27], [3.59, 5.47, 50.98], [1.96, 1.33, 50.36], [5.27, 1.74, 49.99], [3.5, 3.57, 49.65], [3.75, 6.72, 49.21], [1.78, 7.31, 48.64], [5.43, 0.13, 48.32], [2.44, 1.76, 47.78], [1.96, 5.66, 47.27], [0.19, 0.19, 47.06], [4.19, 7.22, 46.57], [3.67, 1.95, 46.04], [3.56, 5.47, 45.71], [1.97, 1.26, 45.16], [5.25, 1.74, 44.67], [3.48, 3.58, 44.48], [3.74, 6.71, 43.98], [1.78, 7.31, 43.41], [5.43, 0.13, 43.09], [2.44, 1.75, 42.55], [1.96, 5.66, 42.04], [0.19, 0.18, 41.83], [4.19, 7.22, 41.34], [3.67, 1.95, 40.81], [3.56, 5.47, 40.48], [1.97, 1.26, 39.93], [5.26, 1.74, 39.5], [3.49, 3.59, 39.13], [3.73, 6.75, 38.74], [1.82, 7.3, 38.15], [5.4, 0.12, 37.83], [2.26, 1.77, 37.27], [1.67, 5.63, 36.98], [7.05, 0.24, 36.17], [3.86, 7.18, 36.0], [3.59, 1.9, 35.58], [3.54, 5.54, 34.95], [1.98, 1.91, 34.43], [5.13, 2.11, 34.32]], "largest_force_eV_per_A": 0.015}, "notes_on_the_results": {"known_limit": "An outer plane is only partly filled on HfZrO₄(001) (which keeps O of a plane of O₂). Such a face's bare levels may be far from a real surface's, and so may the line-up where the crystals hardly bond. The comparison with measurements didn't count these among its partly filled polar planes. Under HfZrO₄(001), the ordered cell's planes have unlike shares of its two mixed elements, where a random alloy's are alike. So the bare levels and the values there belong to that ordering and ending, and needn't be the alloy's. Our DFT code often warns that a k-mesh, which is shifted off Γ, lacks the crystal's symmetry. For 107 bulk crystals with that warning, the HSE06 gaps were within 0.1 eV of VASP's. Its effect on the slabs is untested."}, "run_times": ["structure search with the learned potential PET-MAD and D3 (136 atoms): 255 s on 16 vCPUs (Intel Xeon).", "r²SCAN+rVV10 potentials and edges of a bulk crystal in our DFT code, 2 runs (10 to 12 atoms): 9 to 13 s each on 16 vCPUs (AMD EPYC).", "HSE06 band edges of a bulk crystal in our DFT code, 2 runs (10 to 12 atoms): 15 to 21 s each on 16 vCPUs (AMD EPYC, Intel Xeon).", "r²SCAN+rVV10 relaxation of a slab in our DFT code, 5 runs (40 to 136 atoms): 31 to 308 s each on 16 vCPUs (AMD EPYC).", "r²SCAN+rVV10 single point of a slab in our DFT code, 5 runs (40 to 136 atoms): 40 to 520 s each on 16 vCPUs (AMD EPYC, Intel Xeon)."]}